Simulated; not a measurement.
{"formula": "K2MgP2S6", "space_group": "P2_1/c", "property": "band gap", "method": {"name": "HSE06, without phonons or spin–orbit coupling, but for the values that name the coupling", "program": "dft", "known_error": "In our tests on crystals other than halides to which it gave 4 to 6 eV, HSE06 missed 14 measured band gaps by 0.4 eV on average, nearly always too narrow, and 28 edges of absorption by as much, either way."}, "notes": ["HSE06's band edges were sought on its k-mesh, at points where the ground state's bands lie at or near their edges, and where its own levels pointed to a narrower gap. So a place that symmetry doesn't fix is usually taken from those bands, and is only rough.", "Coordinates of k are in the reciprocal axes of the conventional cell."], "values": {"band_gap_eV": 4.17, "gap_type": "indirect", "valence_top_at": "Γ", "conduction_bottom_at": "near k = (0.39, 0.01, −0.22)", "least_direct_gap_eV": 4.29, "least_direct_gap_at": "zone-boundary point k = (0.5, 0, 0)", "band_gap_with_spin_orbit_eV": 4.17}, "structure": {"cell": {"a": 6.171, "b": 12.115, "c": 8.479, "beta": 122.6}, "sites": [["K", "4e", 0.3173, 0.188, 0.534], ["Mg", "2a", 0, 0, 0], ["P", "4e", 0.3476, 0.5348, 0.3625], ["S", "4e", 0.0702, 0.0823, 0.7458], ["S", "4e", 0.2099, 0.668, 0.4259], ["S", "4e", 0.4612, 0.064, 0.2654]], "relaxed_in": "r²SCAN+rVV10", "starting_structure": "a guess, made by putting other elements into another crystal's structure, and relaxing or resizing it with learned potentials"}, "ground_state": {"method": "r²SCAN+rVV10", "program": "dft", "energy_above_hull_meV_per_atom": 0, "band_gap_eV": 3.46, "magnetic_order": "none"}, "notes_on_the_results": {"notes": ["Spin–orbit coupling doesn't change the gap in r²SCAN on this structure, and so is taken not to change HSE06's."]}, "run_times": {"this_property": ["HSE06 single point with band energies (22 atoms, 12 k-points, bands at 10 k-points): 26 s on 16 vCPUs (AMD EPYC).", "r²SCAN single point (22 atoms, 18 k-points): 10 s on 4 vCPUs (AMD EPYC).", "r²SCAN single point (22 atoms, 90 k-points): 11 s on 16 vCPUs (AMD EPYC).", "r²SCAN single point with band energies, 3 runs (22 atoms, 18 k-points): from 9 s (bands at 17 k-points) to 14 s (bands at 47 k-points) on 16 vCPUs (AMD EPYC), summing to 37 s.", "r²SCAN+SOC single point with band energies (22 atoms, 18 k-points, with a search for the band edges over many further k-points): 23 s on 16 vCPUs (AMD EPYC).", "Together these used 27 vCPU-minutes.", "Of these, the runs added for a study of the band edges with spin–orbit coupling (methods run: r²SCAN, r²SCAN+SOC) used 20 vCPU-minutes.", "A calculation may also rest on runs that weren't added for it."]}}